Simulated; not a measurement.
{"formula": "Mg6Ni7Al16", "space_group": "Fm-3m", "property": "orbital make-up of the electronic states", "method": {"name": "r²SCAN, with Löwdin's projections of the states", "program": "our DFT code", "known_error": "In our tests on 61 crystals, our DFT code and VASP agreed within 0.05 eV on a centre and 1 point on a share nine times in ten, but another choice of orbitals often changes a share by 10 to 60% of itself, and typically moves a centre by 0.1 eV, or by 0.3 for an early metal's d and 0.7 for a metal's p."}, "notes": ["Our DFT code projects the states on free atoms' orbitals, made orthogonal by Löwdin's method, and our own script averages over energy, so counts and shares are approximate.", "A shell's centre is the mean energy of the middle 80% of its filled states, over all its element's atoms, and its marks are the means around their 10% and 90% points. Its count includes its share of the bonds, so a formally empty shell has one too.", "Energies are from the Fermi level, and states are counted down to −12 eV, or −17 for Al 3p. A shell may have gaps between its marks, so its centre is a mean and needn't be a level. Weight in a distant band can pull a mark far out, and the centre too.", "Densities of states are of both spins, and are converged to about 5%, except beside narrow peaks and in dips. Those at the Fermi level are averaged over about 0.1 eV, so beside a steep edge they take in its tail.", "The rest of the states lies in shells that aren't named, such as most elements' outer s, or in no orbital, as between the atoms. Most metals' empty p shells aren't projected on, so their neighbours' counts and shares take in part of that weight."], "values": {"filled_shells": {"Ni 3d": {"electrons_per_atom": 8.9, "centre_eV": -2.73, "lower_mark_eV": -4.0, "upper_mark_eV": -1.6}, "Al 3p": {"electrons_per_atom": 2.6, "centre_eV": -4.25, "lower_mark_eV": -8.4, "upper_mark_eV": -1.1}}, "states_at_the_fermi_level_per_eV_per_atom": 0.29, "mean_states_per_eV_per_atom_in_ranges_from_the_fermi_level": {"−1.5 to 0 eV": 0.3, "−0.3 to 0 eV": 0.21, "0 to 0.3 eV": 0.32, "0 to 1.5 eV": 0.34}, "shares_at_the_fermi_level_percent": {"Al 3p": 45, "Ni 3d": 16, "the rest": 38}, "states_at_the_fermi_level_per_eV_per_atom_of_its_element": {"Ni 3d": 0.19, "Al 3p": 0.24}}, "structure": {"cell": {"a": 11.96}, "sites": [["Mg", "24e", 0.3062, 0, 0], ["Ni", "4a", 0, 0, 0], ["Ni", "24d", 0, 0.25, 0.25], ["Al", "32f", 0.1177, 0.1177, 0.1177], ["Al", "32f", 0.3318, 0.3318, 0.3318]], "relaxed_in": "r²SCAN", "starting_structure": "a guess, made by putting other elements into another crystal's structure, and relaxing or resizing it with learned potentials"}, "ground_state": {"method": "r²SCAN", "program": "our DFT code", "energy_above_hull_meV_per_atom": 0, "magnetic_order": "none"}, "notes_on_the_results": {"notes": ["Within 1.5 eV of the Fermi level the density of states, per eV and atom and averaged over about 0.1 eV, is highest (0.47) at −0.95 eV. Within 1.5 eV of the Fermi level it is lowest (0.18) at −0.25 eV."]}, "run_times": {"this_property": ["Our DFT code, r²SCAN single point with density of states (29 atoms, 5×5×5 k-mesh, 10×10×10 k-mesh for the density of states): 23 s on 16 vCPUs (AMD EPYC)."]}}